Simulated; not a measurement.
{"formula": "Ba3Sc4O9", "space_group": "R-3", "property": "surface energy and band edges", "of": {"face": "(0 2 -2 7)", "termination": "O, with Ba3Sc4O7 at 0.33 Å beneath it as cut"}, "method": {"name": "r²SCAN on a slab", "program": "dft"}, "notes": ["The cut breaks 17.5 Ba–O (2.68 to 3.15 Å) and 8.8 Sc–O (2.07 to 2.24 Å) bonds per nm², for the two new faces together.", "The slab is bare and stoichiometric. A learned potential (PET-OMat) chose its cut and starting positions, from which r²SCAN relaxed it.", "The remaining notes are on the crystal's structure and ground state.", "The gap in r²SCAN is typically 20 to 30% too narrow, by our tests."], "caution": "Some of these results are doubtful; see the notes after them.", "values": {"surface_energy_J_per_m2": null, "ionisation_energy_eV": null, "electron_affinity_eV": null}, "structure": {"cell": {"a": 5.791, "c": 23.806}, "sites": [["Ba", "3a", 0, 0, 0], ["Ba", "6c", 0, 0, 0.4213], ["Sc", "6c", 0, 0, 0.1577], ["Sc", "6c", 0, 0, 0.2821], ["O", "9e", 0.5, 0, 0], ["O", "18f", 0.011, 0.4824, 0.4438]], "relaxed_in": "r²SCAN", "starting_structure": "a guess, made by putting other elements into another crystal's structure, and relaxing or resizing it with learned potentials", "slab": {"atoms": 96, "thickness_A": 12.1, "surface_cell": {"a": 5.79, "b": 19.93, "gamma": 81.6}}}, "ground_state": {"method": "r²SCAN", "program": "dft", "energy_above_hull_meV_per_atom": 0, "magnetic_order": "none"}, "notes_on_the_results": {"notes": ["More than 3.5 Å below the face, neighbouring atoms move 0.5 Å against each other as the slab relaxes, so it may no longer be a piece of this crystal. So its figures are unreliable, and none is given as a value."], "on_the_method": {"known_error": "None applies, since it gives no value."}}, "run_times": {"this_property": ["The learned potential PET-OMat, first guess at the structure, which DFT may not use (16 atoms): 9 s on 4 vCPUs (AMD EPYC).", "The learned potential PET-OMat, screening and relaxations of candidate slabs, 4 runs: from 2.1 min (at most 128 atoms, 1 face) to 6.7 min (at most 128 atoms, 14 faces) on 16 vCPUs, summing to 14 min.", "r²SCAN single point, 12 runs (cell with vacuum): from 11 s (48 atoms, 16 k-points) to 3.0 min (160 atoms, 8 k-points) on 16 vCPUs (AMD EPYC), summing to 12 min.", "r²SCAN single point, 6 runs: from 8 s (16 atoms, 4×4×4 k-mesh) to 35 s (32 atoms, 48 k-points) on 4 vCPUs (AMD EPYC), summing to 1.8 min.", "r²SCAN relaxation in a fixed cell, 9 runs (cell with vacuum): from 13 s (32 atoms, 9 k-points, 7 steps) to 2.1 min (160 atoms, 3 k-points, 10 steps) on 16 vCPUs (AMD EPYC), summing to 8.9 min.", "r²SCAN single point with band energies, 4 runs (cell with vacuum): from 26 s (48 atoms, 16 k-points, bands at 14 k-points) to 5.2 min (160 atoms, 8 k-points, bands at 22 k-points) on 16 vCPUs (AMD EPYC), summing to 12 min.", "r²SCAN single point with band energies, 2 runs (16 atoms, bands at 1 k-point): 6 s (25 k-points) and 7 s (32 k-points) on 4 vCPUs (AMD EPYC).", "HSE06 single point with band energies (16 atoms, 25 k-points, bands at 5 k-points): 15 s on 16 vCPUs (AMD EPYC).", "HSE06 single point, 4 runs (cell with vacuum): from 38 s (32 atoms, 9 k-points) to 3.4 min (96 atoms, 3 k-points) on 16 vCPUs (AMD EPYC), summing to 8.6 min.", "Together these used 15 vCPU-hours.", "These runs were for 5 cuts of its faces together."]}}